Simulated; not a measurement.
{"material": "P-3m1 TiSe₂(0001) on P-31m PbSb₂O₆(11-20)", "family": "metals on semiconductors and insulators", "design": {"substrate": "PbSb2O6", "film": "TiSe2", "fit": 1}, "method": "One abrupt interface between two stoichiometric slabs in vacuum, at 0 K, with the film strained to the substrate. Indices are on the axes of each space group's standard setting. Each crystal was relaxed beforehand in r²SCAN+rVV10 in VASP. The learned potential PET-MAD ranked its faces and endings, and with D3 chose the arrangement, and but for magnetic metals and some other magnets set the film's thinning and inner displacements and each slab's far face, which DFT holds as they are. r²SCAN+rVV10 in our DFT code (PAW, 480 eV, dipole correction) relaxed up to 6 Å on each side of the interface, and the same atoms of each slab alone, for up to three pairs of endings. The values are those of the pair with the highest work of separation less the cost of its two cuts, which is the potential's less what the bare slabs gain in DFT. Band edges are those of the unstrained bulk crystals in HSE06, plus any spin–orbit shift from r²SCAN in VASP, lined up by the atoms' potentials in each slab's middle, and followed to the interface along any field there.", "check_against_measurements": {"summary": "The barriers were compared with published measurements on 249 pairs, whatever face was measured and with a pair's two barriers related by its measured gap, and were 0.45 eV off for electrons and 0.53 for holes (root mean square), with the largest misses on wide gaps. Their differences between two substrates under one metal beat predicting none, though for electrons only narrowly without the gaps of over 5 eV, but those between two metals on one substrate didn't: they were 0.44 eV off against 0.38, though 70% of those measured at 0.2 eV or more had the right sign. The works were compared with those of 62 pairs, mostly from liquid drops on ceramics or glass and then raised by 28% (the median by which the solid metals' calculated surface energies exceed their liquids' measured surface tensions), and were 0.76 J/m² too high on average, most of all on nitrides, SiC and diamond, and their differences were worse than predicting none (1.04 against 0.54 J/m²). The dipole is unchecked. Where two metals' barriers were calculated to differ by 0.65 eV or more, the measured difference was typically a third of that, so a ranking of metals is the calculation's, and may not hold in real contacts. The 25 electron barriers that were calculated at 0.6 eV or less, with 1.5 eV or more for holes, were 0.5 eV too low on average. About a fifth of the library was added after this comparison: most of its magnets, ordered alloys and semimetals, every crystal of over 24 atoms, and those with Pr, Nd or a noble gas. Eleven electron barriers with those metals, seven of them Cr's, were then 0.77 eV off, or 0.43 without Cr on BN, which was 2.2 eV too low. Three more were stopped unfinished.", "properties": {"electron barrier": {"bar": "missed, with an error in a change of substrate of 0.63 eV, against a bar of 0.40 and 1.31 for predicting no change", "least_change_taken_as_resolved": "0.65 eV"}, "hole barrier": {"bar": "missed, with an error in a change of substrate of 0.80 eV, against a bar of 0.40 and 1.71 for predicting no change", "least_change_taken_as_resolved": "0.8 eV"}}, "failed": {"a barrier's change between two metals on one substrate": "an error of 0.44 eV, against a bar of 0.40 and 0.38 for predicting no change", "work of separation": "an error in a change of 1.04 J/m², against a bar of 0.45 and 0.54 for predicting no change"}}, "known_limit": "Against measurements of liquid metals on crystals with a gap, this method's works of separation did worse than predicting no change. They are those of ideal, clean faces, and can be many times the measured ones, above all on diamond, SiC and nitrides.", "warnings": ["Nothing tests how far the two crystals would react in time, or whether this interface could be grown. Other faces, endings or oxygen contents can give very different values."], "caution": "Some of these results are doubtful; see the notes after them.", "substrate": {"formula": "PbSb2O6", "space_group": "P-31m", "lattice_lengths_A": [5.313, 5.313, 5.35], "face": "(11-20)", "cells_in_the_ending": 1, "outer_planes_before_relaxing": "O₂, O at 0.4 Å, PbSb₂ at 1.0 Å, O at 1.6 Å", "on_the_relaxed_bare_face": "each element's outermost atom lies at a depth of 0.0 Å for O, 0.8 Å for Pb and 1.1 Å for Sb", "hse06_gap_eV": 3.21, "r2scan_rvv10_gap_without_spin_orbit_coupling_eV": 2.53, "spin_orbit_coupling_included": true, "bare_ionisation_energy_eV": 7.44, "bare_electron_affinity_eV": 4.22}, "film": {"formula": "TiSe2", "space_group": "P-3m1", "lattice_lengths_A": [3.546, 3.546, 6.074], "face": "(0001)", "cells_in_the_ending": 1, "outer_planes_before_relaxing": "Se, Ti at 1.5 Å", "on_the_relaxed_bare_face": "each element's outermost atom lies at a depth of 0.0 Å for Se and 1.5 Å for Ti", "note": "The lattice lengths are the unstrained crystal's, and the bare levels the strained film's.", "bare_work_function_eV": 5.52}, "fit": "9 cells of TiSe₂(0001) on 2 of PbSb₂O₆(11-20), with [2-1-10] along [1-101], in 98.5 Å² and 180 atoms; the film is strained by +0.6% and −0.1% in the plane and +0.6% along its normal", "values": {"electron_barrier_eV": 1.46, "hole_barrier_eV": 1.75, "work_of_separation_J_per_m2": 0.29, "shortest_distance_across_A": 2.97, "interface_dipole_eV": -0.17}, "standard_errors": {}, "definitions": {"electron_barrier_eV": "The substrate's conduction edge less the Fermi level.", "hole_barrier_eV": "The Fermi level less the substrate's valence edge.", "work_of_separation_J_per_m2": "The energy to part the interface into two relaxed slabs, with the film still strained.", "shortest_distance_across_A": "The shortest distance between an atom of the substrate and one of the film.", "interface_dipole_eV": "How far joining raises the film's levels against the substrate's, from where a common vacuum level puts them."}, "search": ["the learned potential PET-MAD, with D3's dispersion, relaxed 32 placings, and has a work of separation of 0.32 J/m² for this one", "PbSb₂O₆ ends, before relaxing and in one cell of its face, in O₂, O at 0.4 Å, PbSb₂ at 1.0 Å, O at 1.6 Å", "TiSe₂ ends, before relaxing and in one cell of its face, in Se, Ti at 1.5 Å"], "other_endings": [], "bonding": "shortest distance across 2.97 Å (Se–O, the film's atom first); contacts within 1.17 times their covalent radii and 0.7 Å of both atoms' shortest: none", "structure": {"cell_A": [[5.35, 9.203, 0.0], [-5.35, 9.203, 0.0], [0.0, 0.0, 43.2]], "symbols": "O O O Pb Sb Sb O O O O O O Pb Sb Sb O O O O O O Pb Sb Sb O O O O O O Pb Sb Sb O O O O O O Pb Sb Sb O O O O O O Pb Sb Sb O O O O O O Pb Sb Sb O O O O O O Pb Sb Sb O O O O O O Pb Sb Sb O O O O O O Pb Sb Sb O O O O O O Pb Sb Sb O O O O O O Pb Sb Sb O O O O O O Pb Sb Sb O O O O O O Pb Sb Sb O O O Se Ti Se Se Ti Se Se Ti Se Se Ti Se Se Ti Se Se Ti Se Se Ti Se Se Ti Se Se Ti Se Se Ti Se Se Ti Se Se Ti Se Se Ti Se Se Ti Se Se Ti Se Se Ti Se Se Ti Se Se Ti Se", "substrate_atoms": 126, "positions_from_the_learned_potential_A": [[-3.56, 10.92, 6.79], [1.78, 7.48, 6.79], [1.3, 4.6, 7.34], [0.47, 9.2, 7.62], [2.43, 6.13, 7.9], [-2.92, 12.27, 7.9], [-1.64, 13.8, 8.12], [3.76, 7.29, 8.88], [-1.59, 11.11, 8.88], [1.49, 6.32, 9.63], [1.49, 2.88, 9.63], [1.62, 9.2, 9.79], [-0.07, 4.6, 10.5], [-2.65, 10.75, 10.52], [2.7, 7.65, 10.52], [3.78, 9.2, 11.16], [-1.55, 12.05, 11.56], [-1.55, 15.56, 11.56], [-3.78, 10.95, 12.18], [1.57, 7.46, 12.18], [1.57, 4.6, 12.54], [-0.0, 9.2, 13.19], [2.68, 6.14, 13.19], [-2.68, 12.27, 13.19], [-1.57, 13.8, 13.83], [3.78, 7.46, 14.19], [-1.57, 10.95, 14.19], [1.57, 6.35, 14.83], [1.57, 2.86, 14.83], [1.57, 9.2, 15.2], [-0.0, 4.6, 15.84], [-2.68, 10.74, 15.84], [2.68, 7.67, 15.84], [3.78, 9.2, 16.48], [-1.57, 12.06, 16.85], [-1.57, 15.55, 16.85], [-3.78, 10.95, 17.49], [1.57, 7.46, 17.49], [1.57, 4.6, 17.86], [-0.0, 9.2, 18.5], [2.68, 6.14, 18.5], [-2.68, 12.27, 18.5], [-1.57, 13.8, 19.14], [3.72, 7.5, 19.53], [-1.64, 10.9, 19.52], [1.52, 6.34, 20.12], [1.52, 2.86, 20.12], [1.49, 9.2, 20.58], [0.04, 4.6, 21.18], [-2.76, 10.75, 21.17], [2.59, 7.65, 21.18], [3.66, 9.2, 21.92], [-1.55, 12.09, 22.05], [-1.56, 15.52, 22.07], [-3.82, 11.12, 22.82], [1.53, 7.28, 22.83], [1.6, 4.59, 23.59], [4.92, 9.21, 24.02], [2.87, 6.13, 23.8], [-2.46, 12.27, 23.78], [-1.35, 13.8, 24.39], [3.56, 7.49, 24.87], [-1.78, 10.89, 24.83], [1.79, 10.92, 6.79], [-3.57, 7.48, 6.79], [1.3, 13.8, 7.34], [-4.88, 9.2, 7.62], [-2.92, 6.13, 7.9], [2.43, 12.27, 7.9], [-1.64, 4.6, 8.12], [-1.59, 7.29, 8.88], [3.76, 11.11, 8.88], [1.49, 15.53, 9.63], [1.49, 12.08, 9.63], [-3.73, 9.2, 9.79], [-0.07, 13.8, 10.5], [2.7, 10.75, 10.52], [-2.65, 7.65, 10.52], [-1.57, 9.2, 11.16], [-1.55, 2.85, 11.56], [-1.55, 6.35, 11.56], [1.57, 10.95, 12.18], [-3.78, 7.46, 12.18], [1.57, 13.8, 12.54], [-0.0, 18.41, 13.19], [-2.68, 6.14, 13.19], [2.68, 12.27, 13.19], [-1.57, 4.6, 13.83], [-1.57, 7.46, 14.19], [3.78, 10.95, 14.19], [1.57, 15.55, 14.83], [1.57, 12.06, 14.83], [-3.78, 9.2, 15.2], [-0.0, 13.8, 15.84], [2.68, 10.74, 15.84], [-2.68, 7.67, 15.84], [-1.57, 9.2, 16.48], [-1.57, 2.86, 16.85], [-1.57, 6.35, 16.85], [1.57, 10.95, 17.49], [-3.78, 7.46, 17.49], [1.57, 13.8, 17.86], [-0.0, 18.41, 18.5], [-2.68, 6.14, 18.5], [2.68, 12.27, 18.5], [-1.57, 4.6, 19.14], [-1.64, 7.51, 19.52], [3.72, 10.9, 19.53], [1.52, 15.55, 20.12], [1.52, 12.07, 20.12], [-3.87, 9.2, 20.57], [0.04, 13.81, 21.18], [2.59, 10.75, 21.18], [-2.77, 7.66, 21.17], [-1.68, 9.2, 21.89], [-1.56, 2.89, 22.07], [-1.55, 6.32, 22.05], [1.52, 11.13, 22.82], [-3.81, 7.3, 22.82], [1.6, 13.82, 23.57], [-0.39, 9.21, 23.97], [-2.46, 6.14, 23.78], [2.87, 12.29, 23.8], [-1.36, 4.61, 24.41], [-1.76, 7.53, 24.83], [3.56, 10.91, 24.86], [-0.14, 13.34, 36.41], [-1.93, 14.36, 34.9], [-0.14, 15.38, 33.38], [-0.14, 13.33, 30.45], [-1.93, 14.37, 28.93], [-0.15, 15.37, 27.42], [-3.71, 7.21, 36.41], [-0.15, 17.42, 34.9], [-3.71, 9.25, 33.38], [-3.71, 7.2, 30.46], [-0.14, 17.41, 28.93], [-3.71, 9.24, 27.4], [-1.93, 10.28, 36.41], [-3.71, 11.29, 34.9], [-1.93, 12.32, 33.38], [-1.93, 10.27, 30.44], [-3.71, 11.29, 28.92], [-1.93, 12.31, 27.44], [1.64, 10.28, 36.41], [-0.15, 11.29, 34.9], [1.64, 12.32, 33.38], [1.63, 10.27, 30.44], [-0.16, 11.29, 28.92], [1.65, 12.31, 27.39], [-1.93, 4.14, 36.41], [1.64, 14.36, 34.9], [-1.93, 6.18, 33.38], [-1.93, 4.13, 30.45], [1.64, 14.34, 28.93], [-1.93, 6.16, 27.45], [-0.14, 7.21, 36.41], [-1.93, 8.22, 34.9], [-0.14, 9.25, 33.38], [-0.14, 7.2, 30.44], [-1.94, 8.2, 28.93], [-0.15, 9.24, 27.41], [3.42, 7.21, 36.41], [1.64, 8.22, 34.9], [3.42, 9.25, 33.38], [3.42, 7.2, 30.45], [1.64, 8.22, 28.92], [3.43, 9.24, 27.45], [-0.14, 1.07, 36.41], [3.42, 11.29, 34.9], [-0.14, 3.11, 33.38], [-0.14, 1.07, 30.45], [3.44, 11.28, 28.94], [-0.15, 3.1, 27.41], [1.64, 4.14, 36.41], [-0.15, 5.15, 34.9], [1.64, 6.18, 33.38], [1.64, 4.14, 30.45], [-0.14, 5.13, 28.92], [1.65, 6.17, 27.39]], "relaxed_positions_A": [[-3.56, 10.92, 6.79], [1.78, 7.48, 6.79], [1.3, 4.6, 7.34], [0.47, 9.2, 7.62], [2.43, 6.13, 7.9], [-2.92, 12.27, 7.9], [-1.64, 13.8, 8.12], [3.76, 7.29, 8.88], [-1.59, 11.11, 8.88], [1.49, 6.32, 9.63], [1.49, 2.88, 9.63], [1.62, 9.2, 9.79], [-0.07, 4.6, 10.5], [-2.65, 10.75, 10.52], [2.7, 7.65, 10.52], [3.78, 9.2, 11.16], [-1.55, 12.05, 11.56], [-1.55, 15.56, 11.56], [-3.78, 10.95, 12.18], [1.57, 7.46, 12.18], [1.57, 4.6, 12.54], [0.0, 9.2, 13.19], [2.68, 6.14, 13.19], [-2.68, 12.27, 13.19], [-1.57, 13.8, 13.83], [3.78, 7.46, 14.19], [-1.57, 10.95, 14.19], [1.57, 6.35, 14.83], [1.57, 2.86, 14.83], [1.57, 9.2, 15.2], [0.0, 4.6, 15.84], [-2.68, 10.74, 15.84], [2.68, 7.67, 15.84], [3.78, 9.2, 16.48], [-1.57, 12.06, 16.85], [-1.57, 15.55, 16.85], [-3.78, 10.95, 17.49], [1.57, 7.46, 17.49], [1.57, 4.6, 17.86], [0.0, 9.2, 18.5], [2.68, 6.14, 18.5], [-2.68, 12.27, 18.5], [-1.57, 13.8, 19.14], [3.71, 7.51, 19.52], [-1.64, 10.9, 19.51], [1.52, 6.34, 20.12], [1.52, 2.86, 20.11], [1.49, 9.2, 20.57], [0.05, 4.6, 21.2], [-2.77, 10.75, 21.16], [2.59, 7.65, 21.17], [3.66, 9.2, 21.91], [-1.55, 12.08, 22.03], [-1.55, 15.52, 22.05], [-3.81, 11.12, 22.8], [1.54, 7.27, 22.81], [1.6, 4.59, 23.58], [4.89, 9.2, 24.0], [2.88, 6.12, 23.78], [-2.46, 12.27, 23.76], [-1.33, 13.79, 24.31], [3.56, 7.49, 24.84], [-1.78, 10.88, 24.8], [1.79, 10.92, 6.79], [-3.57, 7.48, 6.79], [1.3, 13.8, 7.34], [-4.88, 9.2, 7.62], [-2.92, 6.13, 7.9], [2.43, 12.27, 7.9], [-1.64, 4.6, 8.12], [-1.59, 7.29, 8.88], [3.76, 11.11, 8.88], [1.49, 15.53, 9.63], [1.49, 12.08, 9.63], [-3.73, 9.2, 9.79], [-0.07, 13.8, 10.5], [2.7, 10.75, 10.52], [-2.65, 7.65, 10.52], [-1.57, 9.2, 11.16], [-1.55, 2.85, 11.56], [-1.55, 6.35, 11.56], [1.57, 10.95, 12.18], [-3.78, 7.46, 12.18], [1.57, 13.8, 12.54], [0.0, 18.41, 13.19], [-2.68, 6.14, 13.19], [2.68, 12.27, 13.19], [-1.57, 4.6, 13.83], [-1.57, 7.46, 14.19], [3.78, 10.95, 14.19], [1.57, 15.55, 14.83], [1.57, 12.06, 14.83], [-3.78, 9.2, 15.2], [0.0, 13.8, 15.84], [2.68, 10.74, 15.84], [-2.68, 7.67, 15.84], [-1.57, 9.2, 16.48], [-1.57, 2.86, 16.85], [-1.57, 6.35, 16.85], [1.57, 10.95, 17.49], [-3.78, 7.46, 17.49], [1.57, 13.8, 17.86], [0.0, 18.41, 18.5], [-2.68, 6.14, 18.5], [2.68, 12.27, 18.5], [-1.57, 4.6, 19.14], [-1.64, 7.51, 19.51], [3.71, 10.9, 19.52], [1.52, 15.55, 20.11], [1.52, 12.06, 20.11], [-3.87, 9.2, 20.55], [0.05, 13.81, 21.2], [2.59, 10.75, 21.17], [-2.77, 7.66, 21.16], [-1.69, 9.2, 21.88], [-1.56, 2.89, 22.04], [-1.55, 6.32, 22.02], [1.53, 11.14, 22.8], [-3.81, 7.29, 22.8], [1.6, 13.82, 23.56], [-0.42, 9.21, 23.97], [-2.46, 6.14, 23.75], [2.87, 12.29, 23.77], [-1.34, 4.61, 24.32], [-1.77, 7.52, 24.79], [3.57, 10.91, 24.82], [-0.14, 13.34, 36.49], [-1.93, 14.35, 34.98], [-0.14, 15.38, 33.46], [-0.14, 13.33, 30.42], [-1.92, 14.36, 28.91], [-0.14, 15.38, 27.38], [-3.71, 7.21, 36.49], [-0.15, 17.42, 34.98], [-3.71, 9.25, 33.46], [-3.71, 7.2, 30.42], [-0.14, 17.42, 28.9], [-3.71, 9.24, 27.37], [-1.93, 10.28, 36.49], [-3.71, 11.29, 34.98], [-1.93, 12.32, 33.46], [-1.92, 10.27, 30.41], [-3.72, 11.29, 28.91], [-1.93, 12.33, 27.41], [1.64, 10.28, 36.49], [-0.15, 11.29, 34.98], [1.64, 12.32, 33.46], [1.63, 10.27, 30.4], [-0.16, 11.3, 28.89], [1.65, 12.32, 27.36], [-1.93, 4.14, 36.49], [1.64, 14.35, 34.98], [-1.93, 6.18, 33.46], [-1.93, 4.12, 30.43], [1.64, 14.36, 28.91], [-1.93, 6.16, 27.42], [-0.14, 7.21, 36.49], [-1.93, 8.22, 34.98], [-0.14, 9.25, 33.46], [-0.14, 7.2, 30.41], [-1.94, 8.21, 28.9], [-0.15, 9.24, 27.38], [3.42, 7.21, 36.49], [1.64, 8.22, 34.98], [3.42, 9.25, 33.46], [3.42, 7.2, 30.42], [1.66, 8.22, 28.9], [3.42, 9.24, 27.41], [-0.14, 1.07, 36.49], [3.42, 11.29, 34.98], [-0.14, 3.11, 33.46], [-0.14, 1.06, 30.42], [3.43, 11.29, 28.91], [-0.14, 3.11, 27.38], [1.64, 4.14, 36.49], [-0.15, 5.15, 34.98], [1.64, 6.18, 33.46], [1.64, 4.14, 30.43], [-0.14, 5.14, 28.91], [1.64, 6.17, 27.36]], "largest_force_eV_per_A": 0.05}, "notes_on_the_results": {"warnings": ["TiSe₂ has few states at its Fermi level, which its faces, strain or doping can therefore move, and it's calculated without spin–orbit coupling."]}, "run_times": ["structure search with the learned potential PET-MAD and D3 (180 atoms): 410 s on 16 vCPUs (Intel Xeon).", "r²SCAN+rVV10 potentials and edges of a bulk crystal in our DFT code (9 atoms): 5 s on 16 vCPUs (AMD EPYC).", "HSE06 band edges of a bulk crystal in our DFT code (9 atoms): 10 s on 16 vCPUs (AMD EPYC).", "r²SCAN+rVV10 relaxation of a slab in our DFT code, 3 runs (54 to 180 atoms): 87 to 477 s each on 16 vCPUs (Intel Xeon).", "r²SCAN+rVV10 single point of a slab in our DFT code, 2 runs (126 to 180 atoms): 214 to 574 s each on 60 vCPUs (AMD EPYC).", "r²SCAN+rVV10 single point of a slab in our DFT code (54 atoms): 189 s on 16 vCPUs (Intel Xeon)."]}